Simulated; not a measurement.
{"series": "Core-level shifts of N in rock-salt MgO", "what_changes": "its site, its partner and the charge", "about": "These values are gathered from the members' own records, and the series may have further members that aren't given here. A pair of members is compared in the methods that have both. The methods disagree on it if two put it in opposite orders, each by more than any stated margin, and it's otherwise too close to tell if one is within that margin. Signs are counted likewise. A percentage is null where the mean size is within the margin. Agreement between methods doesn't show that they're right.", "quantities": [{"quantity": "its N 1s shift, against the line of N_O(-1) in the same crystal, in eV", "methods_and_checks": ["Each is a ΔSCF shift in VASP, with a whole core hole, on r²SCAN's structure in a cell of 160 sites, and is positive for a higher binding energy. A small v is a vacancy. This method missed its lab check: r²SCAN's shifts of hosts' atoms were a mean 56% off those measured for the same bonds at surfaces, at interfaces and in films, mostly too large at charged defects and too small at neutral ones, and its shifts of guests were 89% off. That of Si–H in silicon had the wrong sign, and no metal's line was checked."], "members": [{"member": "Al_Mg–N_O(0)", "note": "The N has 1 Al at 1.90 Å and 5 Mg at 2.07 to 2.14 Å.", "r²SCAN": 1.02, "HSE06": 1.01, "PBEsol": 0.97}, {"member": "B_Mg–N_O(-2)", "note": "The N has 1 B at 1.34 Å and 5 Mg at 2.07 to 2.18 Å.", "r²SCAN": 1.75, "HSE06": 1.74, "PBEsol": 1.62}, {"member": "B_Mg–N_O(0)", "note": "The N has 1 B at 1.41 Å and 5 Mg at 2.12 to 2.28 Å.", "r²SCAN": 2.48, "HSE06": 2.42, "PBEsol": 2.31}, {"member": "F_O–N_O(0)", "note": "The N has 6 Mg at 2.04 to 2.08 Å.", "r²SCAN": 0.57, "HSE06": 0.56, "PBEsol": 0.55}, {"member": "Ga_Mg–N_O(0)", "note": "The N has 1 Ga at 1.92 Å and 5 Mg at 2.09 to 2.13 Å.", "r²SCAN": 1.38, "HSE06": 1.37, "PBEsol": 1.33}, {"member": "N_O–H_i(0)", "note": "The N has 1 H at 1.01 Å and 6 Mg at 2.10 to 2.21 Å.", "r²SCAN": 2.91, "HSE06": 2.85, "PBEsol": 2.67}, {"member": "N_O–Sc_Mg(0)", "note": "The N has 1 Sc at 2.00 Å and 5 Mg at 2.10 Å.", "r²SCAN": 1.09, "HSE06": 1.06, "PBEsol": 1.05}, {"member": "N_O–Ti_Mg(+1)", "note": "The N has 1 Ti at 1.82 Å and 5 Mg at 2.15 to 2.23 Å.", "r²SCAN": 2.71, "HSE06": 2.72, "PBEsol": 2.58}, {"member": "N_O–v_O(+1)", "note": "The N has 6 Mg at 2.03 to 2.14 Å.", "r²SCAN": 1.18, "HSE06": 1.17, "PBEsol": 1.14}, {"member": "N_O–v_O(-1)", "note": "The N has 6 Mg at 2.05 to 2.06 Å.", "r²SCAN": 0.0, "HSE06": 0.0, "PBEsol": 0.01}], "agreement": {"margin": 0.1, "all methods": {"on_each_member's_sign": {"agree": 9, "disagree": 0, "too_close_to_tell": 1}, "on_each_pair's_order": {"agree": 42, "disagree": 0, "too_close_to_tell": 3}}, "HSE06 against r²SCAN": {"on_each_member's_sign": {"agree": 9, "disagree": 0, "too_close_to_tell": 1}, "on_each_pair's_order": {"agree": 43, "disagree": 0, "too_close_to_tell": 2}, "mean_difference": -0.019, "mean_absolute_difference_as_percent_of_the_mean_size": 1.4, "mean_absolute_difference_in_changes_between_members_as_percent_of_their_mean_size": 2.3}, "PBEsol against r²SCAN": {"on_each_member's_sign": {"agree": 9, "disagree": 0, "too_close_to_tell": 1}, "on_each_pair's_order": {"agree": 42, "disagree": 0, "too_close_to_tell": 3}, "mean_difference": -0.086, "mean_absolute_difference_as_percent_of_the_mean_size": 5.8, "mean_absolute_difference_in_changes_between_members_as_percent_of_their_mean_size": 7.9}}}]}